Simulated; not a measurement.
{"reaction": "TaBr5 + SiH2Cl2 → TaBr4Cl + SiH2BrCl", "what": "Exchange of ligands in the gas: Br on Ta changes places with Cl on the Si of SiH2Cl2.", "about": "One reaction of two uncharged molecules in the gas. The first is a precursor for atomic layer or chemical vapour deposition, a fragment of one or the product of its earlier exchanges, and the other a co-reactant, etchant, by-product or radical that it may meet. Such reactions run where doses overlap, and are only analogues of those on a surface. The reaction was listed by rule, so the same pair may react faster in another way, and its molecules may never have been made. Each is taken as a monomer, though some, such as BH3 and many of Al's, dimerise. Formulas show which atoms are joined, and no multiple bonds.", "method": {"program": "PySCF 2.15.1, in Gaussian basis sets with density fitting. Elements beyond Kr have scalar-relativistic core potentials, and lighter ones no relativity.", "search": "The learned potential OrbMol-v2 searched each molecule's shapes, conformers and spins. It sought the path from random guesses with the bonds half made, and by drawing the free molecules together, and followed each saddle down on both sides. Isomers of one complex are taken to interconvert freely.", "structures": "The lowest few forms of each molecule and the lowest path's saddles were relaxed in ωB97X-D3(BJ), in def2-TZVP with def2-SVP on C and H. So were that path's intermediates, and the reactants' complex and the deepest one where the potential binds them by over 34 kJ/mol, in one whole spin. That functional also gave the harmonic vibrations (by finite differences), the dipoles, the Mayer bond orders and the Hirshfeld charges, whose free atoms are spherical, spin-restricted Hartree–Fock ones.", "energies": "Single points on those structures in def2-TZVPD, with no counterpoise correction. ωB97M-V is the main method, and each molecule has the spin that is lowest in it. Open shells are unrestricted, and so is a singlet saddle, pair's complex or molecule with a partly filled d shell, where ωB97X-D3(BJ) finds that lower. Those states were tested for stability only in that functional, from which the others start. The d⁰ molecules of Cr, Ru and Os were tested too, unless a doubt says otherwise, but are taken as open shells only where all four functionals prefer that by 8 kJ/mol or more, since exact exchange favours it. Other singlet molecules are restricted and untested. r²SCAN has no exact exchange, and usually puts barriers too low. Spin–orbit coupling is left out, but for the levels of free O, OH and halogen atoms, which are from separate first-order PBE0 runs in our DFT code.", "CCSD(T)": "On restricted Hartree–Fock orbitals with a frozen core, in def2-TZVPP, plus MP2's change on going to def2-QZVPP. It isn't extrapolated to a complete basis. Transition metals' outer s and p shells, and the d shells of Ga to Br and In to I, are correlated in these valence bases with no counterpoise correction, which overbinds their saddles and complexes (by up to 26 kJ/mol, or 39%, in a few tests in MP2).", "thermal_terms": "Ideal gases at 1 bar, of rigid rotors with unscaled harmonic vibrations, each in one conformer. The entropy of modes under about 100 cm⁻¹ is damped by Grimme's formula. All the methods share these terms.", "rates": "Transition-state theory from the free reactants over each saddle, with Eckart's tunnelling. That is in series with their meeting, as hard spheres 5 Å across, and with the products' parting, by detailed balance with such a meeting (or for a single product, with its falling apart at kT/h). They're forward rates, in the limit of high pressure, with any complex in a steady state. An error of 10 kJ/mol changes one eightfold at 300 °C. The shared entropies' error can be tenfold too, and isn't in the spread."}, "known_errors": ["Against measurements on small molecules, ωB97M-V missed three of our five marks. Its reaction enthalpies are off by 7 kJ/mol on average (8%) in 27 cases with no transition metal, which passed, and by 20 (24%) in 14 with one, which missed. Its 16 rates of abstraction are off threefold on average, which passed. Its 12 other rates are off twentyfold, and their changes between like cases by 106%, which missed. The worst are its only two of transition metals: Ti(NMe2)4 with NH3 is ten million times too slow, for no known reason, and Fe(CO)4 with H2, which changes spin, 20,000 times too fast. Its 20 activation energies are off by 7 kJ/mol (42%), which missed. In that order CCSD(T), which lacks that Ti case, is off by 6%, 16%, elevenfold, eightfold and 21%. Four more cases have no calculated rate. Nearly all the rates are of silanes and germanes, and none is of Mo, W, Ru, Rh or Ir, nor of an exchange between centres, a silylation, an addition to an oxo or a transfer of O.", "In 47 random cases with a rate, most of them small, a separate search from other random starts gave one over ten times higher in 1 (2%), by 300,000 times, and over ten times lower in 2.", "DFT refines only the potential's lowest saddle for a stage, unless that fails. "], "molecules": {"TaBr5": {"spin": "singlet", "reacting_bonds": ["Ta–Br 2.46 Å, order 1.15"], "charges_e": ["Ta +0.48"], "dipole_D": 0.01, "symmetry_number": 6}, "SiH2Cl2": {"spin": "singlet", "reacting_bonds": ["Si–Cl 2.04 Å, order 1.18"], "charges_e": ["Si +0.35"], "dipole_D": 1.23, "symmetry_number": 2}, "TaBr4Cl": {"spin": "singlet", "reacting_bonds": ["Ta–Cl 2.31 Å, order 1.17"], "charges_e": ["Ta +0.50"], "dipole_D": 0.05, "symmetry_number": 3}, "SiH2BrCl": {"spin": "singlet", "reacting_bonds": ["Si–Br 2.20 Å, order 1.18"], "charges_e": ["Si +0.33"], "dipole_D": 1.2, "symmetry_number": 1}}, "reaction_enthalpy_at_298_K_kJ_mol": {"ωB97M-V": 1.0, "PW6B95-D3(BJ)": 3.6, "PBE0-D3(BJ)": 2.1, "r²SCAN-D4": 1.2, "CCSD(T)": 4.1, "range": "3.1 kJ/mol, of values near zero", "signs": "too near zero to tell"}, "of_which_zero_point_kJ_mol": 0.0, "reaction_entropy_at_298_K_J_mol_K": 13.9, "ωB97M-V_reaction_free_energy_at_1_bar_kJ_mol": {"100 °C": -4.3, "200 °C": -6.0, "300 °C": -7.6, "400 °C": -9.3}, "paths": [{"whole_spin": "singlet", "tries": 192, "path": "The lowest found. A lower one may exist.", "stages": [{"saddle_between": "the reactants' complex and the products' complex, by descents in DFT", "imaginary_mode_cm-1": "142i", "enthalpy_over_the_free_reactants_at_298_K_kJ_mol": {"ωB97M-V": 62.8, "PW6B95-D3(BJ)": 54.7, "PBE0-D3(BJ)": 57.3, "r²SCAN-D4": 66.9, "range": "12.2 kJ/mol, 20% of their mean size", "signs": "agree"}, "of_which_zero_point_kJ_mol": 2.9, "entropy_at_298_K_J_mol_K": -177.0, "parting": ["Ta–Br 2.63 Å, order 0.67", "Si–Cl 2.31 Å, order 0.68"], "forming": ["Ta–Cl 2.55 Å, order 0.56", "Si–Br 2.54 Å, order 0.61"], "charge_on_the_first_reactants_atoms_e": 0.02, "structure_Å": "Ta 0.00 0.00 0.00; Br 1.56 -1.73 0.57; Br 1.10 1.27 -1.73; Br 0.77 1.52 1.77; Br -1.21 -1.40 -1.62; Br -1.77 -0.85 1.75; Cl -4.74 -0.13 2.48; Si -3.74 0.38 0.74; H -3.91 -0.64 -0.30; H -4.49 1.62 0.47; Cl -2.00 1.57 -0.19"}]}], "rates": {"°C": [100, 200, 300, 400], "log10_rate_constant_cm3_per_molecule_and_s": {"ωB97M-V": [-24.5, -22.5, -21.2, -20.3], "PW6B95-D3(BJ)": [-23.4, -21.6, -20.5, -19.6], "PBE0-D3(BJ)": [-23.7, -21.9, -20.7, -19.8], "r²SCAN-D4": [-25.1, -23.0, -21.6, -20.6], "range": [1.7, 1.4, 1.1, 1.0]}, "ωB97M-V_log10_chance_per_collision": [-14.9, -13.0, -11.7, -10.8], "ωB97M-V_limited_at_300_°C_by": "a saddle", "ωB97M-V_tunnelling_factor_at_the_highest_saddle": [1.0, 1.0, 1.0, 1.0]}, "run_times": ["search over shapes, conformers and spins, with the learned potential OrbMol-v2, 4 runs (5 to 6 atoms): 13 to 25 s each on 4 vCPUs (AMD EPYC, Intel Xeon).", "ωB97X-D3(BJ) relaxations and vibrations, and single points in four functionals, in PySCF, 2 runs (6 atoms): 1,462 to 1,615 s each on 8 vCPUs (AMD EPYC).", "ωB97X-D3(BJ) relaxations and vibrations, and single points in four functionals, in PySCF, 2 runs (5 atoms): 66 to 103 s each on 4 vCPUs (AMD EPYC).", "search for a reaction's path, with the learned potential OrbMol-v2, 2 runs (11 atoms): 193 to 491 s each on 16 vCPUs (AMD EPYC, Intel Xeon).", "ωB97X-D3(BJ) saddle search and vibrations, and single points in four functionals, in PySCF (11 atoms): 6,958 s on 16 vCPUs (AMD EPYC).", "CCSD(T) in a triple-zeta basis, and MP2 in that and a quadruple-zeta one, in PySCF (6 atoms): 2,667 s on 32 vCPUs (AMD EPYC).", "CCSD(T) in a triple-zeta basis, and MP2 in that and a quadruple-zeta one, in PySCF, 2 runs (5 atoms): 63 to 89 s each on 4 vCPUs (AMD EPYC).", "CCSD(T) in a triple-zeta basis, and MP2 in that and a quadruple-zeta one, in PySCF (6 atoms): 2,182 s on 16 vCPUs (AMD EPYC)."]}